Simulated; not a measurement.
{"series": "Diffusion of Co along the Σ5 (210)[001] symmetric tilt boundary of metals", "what_changes": "the host", "about": "These values are gathered from the members' own records, and the series may have further members that aren't given here. A pair of members is compared in the methods that have both. The methods disagree on it if two put it in opposite orders, each by more than any stated margin, and it's otherwise too close to tell if one is within that margin. Signs are counted likewise. A percentage is null where the mean size is within the margin. Agreement between methods doesn't show that they're right.", "quantities": [{"quantity": "activation energy in the easiest direction, in eV"}, {"quantity": "segregation energy of the lowest state, in eV (negative where it's bound)", "methods_and_checks": ["r²SCAN forms and saddles in the DFT code, from a learned potential's search, with the other methods as single points on those structures, scaled to their own lattices. They're at 0 K, with one defect in a small periodic cell. Each activation energy counts from the lowest state in its own cell, so a boundary that binds the mover can have a higher one than the crystal and still carry more. H, B, C, N and O were made to travel only as interstitials. This sort missed its lab check, of activation energies in metals. Differences between guests in one metal were off by 0.41 eV, or 148% of their measured size. Differences between metals' self-diffusion were off by 0.50 eV, or 54% of their measured size. Most guests' measurements are of the triple product, which includes segregation, and were compared with the route's top over the guest in the perfect crystal. The median of three of our higher-energy boundaries stood for a polycrystal. Each was taken in its easiest direction, though a real polycrystal needs the harder ones too."], "agreement": {"margin": 0.05, "PBEsol against r²SCAN": {"on_each_pair's_order": {"agree": 9, "disagree": 0, "too_close_to_tell": 1}, "mean_difference": -0.118, "mean_absolute_difference_as_percent_of_the_mean_size": 22.7}, "RPBE against r²SCAN": {"on_each_pair's_order": {"agree": 9, "disagree": 0, "too_close_to_tell": 1}, "mean_difference": -0.046, "mean_absolute_difference_as_percent_of_the_mean_size": 15.5}}}, {"quantity": "activation energy in the easiest direction less the perfect crystal's, in eV"}, {"quantity": "activation energy of that mover's dilute flux in the easiest direction less the perfect crystal's, in eV (with the segregation energy counted)"}]}